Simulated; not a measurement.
{"formula": "CsPaF6", "space_group": "R-3", "property": "phonon spectrum", "method": {"name": "harmonic phonons by finite displacements in r²SCAN", "program": "The DFT code for the forces and phonopy 4.13 for the interpolation, with our own scripts for the force constants and sums", "known_error": "In our tests of r²SCAN on insulators without moments, the highest optical frequency at Γ, without any longitudinal shift, was typically 1.3% from the measured one (91 crystals) and the entropy at 298 K 1.2% (62), with nine in ten within about 6 and 4%, but one soft polar mode was 30% too low."}, "notes": ["The force constants are from frozen waves at 6 distinct wavevectors, on a superlattice that is at least 14 Å across.", "The LO–TO splitting is from Born charges and ε∞ found by perturbation theory with r²SCAN.", "The sums over the modes are given whether or not the crystal survives to each temperature, and leave out anharmonicity and thermal expansion.", "An instability between the calculated wavevectors could be missed, as could a weak one to a uniform strain.", "The Debye temperature is that of a Debye spectrum with the same mean frequency, and can lie far from the usual one, which rests on the sound waves.", "The dispersion's lines are in the reciprocal axes of the conventional cell, and run from Γ up to the wave that doubles the primitive cell. A point with * is interpolated, which is least sure for the lowest branches, and can make a real mode imaginary. At ζ = 0 the longitudinal modes have their shift for that direction.", "Wavevectors q are in the reciprocal axes of the conventional cell.", "The vibrations are calculated without spin–orbit coupling, which can shift them with such heavy atoms.", "The remaining notes are on the crystal's structure and ground state.", "Few compounds of Pa have been made, so a missing competing phase is likelier than usual.", "Where empty 5f levels set the gap, that in r²SCAN can be far narrower than a hybrid functional's, and we haven't tested it against measurement.", "With spin–orbit coupling a gap in r²SCAN is usually too narrow, so it needn't be nearer the real one than the gap without."], "values": {"has_imaginary_modes": false, "highest_frequency_cm-1": 595, "optical_frequencies_at_gamma_cm-1": [63, 67, 67, 90, 90, 105, 120, 120, 121, 142, 142, 166, 177, 204, 204, 447, 447, 483, 483, 485, 592], "frequencies_at_zone_boundary_cm-1": {"q = (0, 1/2, 1)": [16, 23, 45, 56, 58, 66, 72, 79, 88, 115, 117, 132, 155, 161, 174, 186, 199, 203, 443, 469, 477, 509, 518, 594], "q = (1/2, 0, 1/2)": [38, 42, 45, 47, 54, 66, 69, 86, 97, 116, 121, 130, 145, 173, 179, 179, 187, 209, 440, 452, 480, 488, 557, 593], "q = (0, 0, 3/2)": [38, 38, 43, 48, 48, 57, 74, 74, 87, 118, 118, 128, 165, 165, 184, 184, 191, 197, 459, 459, 496, 496, 506, 595]}, "dispersion_cm-1": {"(ζ, 0, 0)": {"ζ = 0": [0, 0, 0, 63, 67, 76, 90, 90, 105, 120, 121, 131, 142, 161, 166, 177, 204, 204, 447, 447, 483, 485, 556, 592], "ζ = 3/8*": [11, 27, 41, 59, 61, 66, 80, 87, 92, 120, 124, 129, 144, 164, 170, 186, 197, 205, 440, 450, 483, 496, 546, 593], "ζ = 3/4*": [22, 33, 38, 50, 61, 65, 69, 78, 88, 120, 127, 129, 145, 164, 177, 185, 197, 202, 445, 453, 487, 508, 524, 594], "ζ = 9/8*": [24, 24, 34, 55, 59, 65, 71, 75, 87, 121, 126, 129, 152, 159, 174, 189, 196, 202, 445, 452, 493, 507, 521, 594], "ζ = 3/2": [16, 23, 45, 56, 58, 66, 72, 79, 88, 115, 117, 132, 155, 161, 174, 186, 199, 203, 443, 469, 477, 509, 518, 594]}, "(ζ, ζ, 0)": {"ζ = 0": [0, 0, 0, 63, 67, 76, 90, 90, 105, 120, 121, 131, 142, 161, 166, 177, 204, 204, 447, 447, 483, 485, 556, 592], "ζ = 1/6*": [7, 21, 34, 61, 65, 67, 84, 88, 95, 121, 122, 129, 145, 165, 166, 183, 199, 205, 442, 449, 483, 493, 550, 592], "ζ = 1/4*": [11, 31, 43, 58, 60, 66, 78, 85, 91, 121, 122, 128, 144, 165, 173, 188, 194, 205, 440, 452, 482, 500, 542, 593], "ζ = 1/3*": [14, 37, 38, 55, 64, 66, 71, 82, 89, 119, 120, 129, 146, 165, 179, 184, 195, 205, 441, 458, 480, 505, 532, 594], "ζ = 1/2": [16, 23, 45, 56, 58, 66, 72, 79, 88, 115, 117, 132, 155, 161, 174, 186, 199, 203, 443, 469, 477, 509, 518, 594]}, "(0, 0, ζ)": {"ζ = 0": [0, 0, 0, 67, 67, 78, 90, 90, 105, 120, 120, 122, 142, 142, 177, 188, 204, 204, 447, 447, 483, 483, 564, 592], "ζ = 3/8*": [11, 11, 33, 68, 68, 68, 81, 81, 99, 126, 126, 127, 142, 142, 174, 190, 202, 202, 442, 442, 492, 492, 556, 592], "ζ = 3/4": [20, 20, 34, 63, 64, 64, 73, 73, 90, 128, 128, 132, 147, 147, 171, 197, 197, 197, 442, 442, 500, 500, 537, 594], "ζ = 9/8*": [28, 31, 31, 55, 55, 65, 73, 73, 86, 121, 121, 129, 159, 159, 178, 189, 189, 203, 452, 452, 499, 499, 515, 595], "ζ = 3/2": [38, 38, 43, 48, 48, 57, 74, 74, 87, 118, 118, 128, 165, 165, 184, 184, 191, 197, 459, 459, 496, 496, 506, 595]}}, "density_of_states": {"bin_width_cm-1": 40, "percent_of_modes": [10, 21, 10, 15, 16, 4, 0, 0, 0, 0, 0, 8, 9, 3, 4]}, "mean_frequency_cm-1": 207, "mean_frequency_by_element_cm-1": {"Cs": 58, "Pa": 126, "F": 246}, "debye_temperature_of_the_mean_frequency_K": 398, "widest_gap_cm-1": 230, "branch_groups": [{"branches": 9, "range_cm-1": [0, 105], "kinetic_energy_percent": {"F": 43, "Cs": 33, "Pa": 24}}, {"branches": 3, "range_cm-1": [115, 135], "kinetic_energy_percent": {"F": 96}}, {"branches": 6, "range_cm-1": [141, 209], "kinetic_energy_percent": {"F": 95}}, {"branches": 2, "range_cm-1": [439, 469], "kinetic_energy_percent": {"F": 99}}, {"branches": 3, "range_cm-1": [477, 564], "kinetic_energy_percent": {"F": 85, "Pa": 15}}, {"branches": 1, "range_cm-1": [592, 595], "kinetic_energy_percent": {"F": 100}}], "zero_point_energy_meV_per_atom": 38.5, "vibrational_free_energy_meV_per_atom": {"50 K": 37, "100 K": 31, "200 K": 8, "298 K": -25, "600 K": -167, "1000 K": -414}, "vibrational_entropy_J_per_K_mol_atoms": {"50 K": 7.3, "100 K": 15.9, "200 K": 28.1, "298 K": 36.5, "600 K": 52.7, "1000 K": 65.2}, "isochoric_heat_capacity_J_per_K_mol_atoms": {"50 K": 9.6, "100 K": 15.1, "200 K": 19.9, "298 K": 22.1, "600 K": 24.1, "1000 K": 24.6}, "isochoric_specific_heat_at_298_K_J_per_g_K": 0.37, "mean_on_site_force_constant_N_per_m": {"Cs": 31, "Pa": 602, "F": 103}, "rms_displacement_along_one_axis_at_298_K_Å": {"Cs": 0.183, "Pa": 0.169, "F": 0.214}, "rms_displacement_along_one_axis_at_0_K_Å": {"Cs": 0.051, "Pa": 0.041, "F": 0.082}, "rms_displacement_by_axis_at_298_K_Å": {"Cs": {"c": 0.205, "perpendicular to c": 0.172}, "Pa": {"c": 0.188, "perpendicular to c": 0.159}, "F": {"c": 0.242, "perpendicular to c": 0.198}}}, "structure": {"cell": {"a": 8.014, "c": 8.331}, "sites": [["Cs", "3a", 0, 0, 0], ["Pa", "3b", 0, 0, 0.5], ["F", "18f", 0.0439, 0.2274, 0.653]], "relaxed_in": "r²SCAN", "starting_structure": "a guess, made by putting other elements into another crystal's structure, and relaxing or resizing it with learned potentials"}, "ground_state": {"method": "r²SCAN", "program": "dft", "energy_above_hull_meV_per_atom": 35, "magnetic_order": "none"}, "notes_on_the_results": {"notes": ["The optical frequencies at Γ are without the shift of the longitudinal modes, which takes none above the highest.", "The zone's boundary is listed only where a wave doubles the cell. The softest mode there has 50% of its kinetic energy on Pa, 31% on Cs and 20% on F, and moves the atoms mostly along c.", "The remaining notes are on the crystal's structure and ground state.", "The crystal lies 35 meV per atom above another structure of this formula, one from our own calculations in space group Cmme."]}, "run_times": {"this_property": ["r²SCAN single point, 11 runs (8 atoms, 128 k-points): 9 to 22 s each on 4 vCPUs, summing to 3.1 min.", "r²SCAN single point, 48 runs: from 6 s (16 atoms, 64 k-points) to 23 s (32 atoms, 32 k-points) on 16 vCPUs, summing to 9.5 min.", "r²SCAN DFPT permittivity and Born charges with their ground state (8 atoms, 81 k-points): 23 s on 16 vCPUs (Intel Xeon).", "phonopy, phonon spectrum and thermal properties from given force constants (8 atoms): 2 s on 4 vCPUs (Intel Xeon).", "phonopy, phonon density of states from given force constants (8 atoms): 1 s on 4 vCPUs (Intel Xeon).", "phonopy, phonon dispersion from given force constants (8 atoms): 1 s on 4 vCPUs (Intel Xeon).", "Together these used 2.8 vCPU-hours."]}}